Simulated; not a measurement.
{"formula": "Y3Ga5TiO14", "space_group": "P321", "property": "band gap", "method": {"name": "HSE06, without phonons or spin–orbit coupling, but for the values that name the coupling", "program": "dft"}, "values": {"band_gap_eV": 4.96, "gap_type": "direct", "valence_top_at": "Γ", "conduction_bottom_at": "Γ", "least_direct_gap_eV": 4.96, "band_gap_with_spin_orbit_eV": 4.96}, "structure": {"cell": {"a": 7.952, "c": 5.037}, "sites": [["Y", "3e", 0.422, 0, 0], ["Ga", "2d", "1/3", "2/3", 0.4629], ["Ga", "3f", 0.76, 0, 0.5], ["Ti", "1a", 0, 0, 0], ["O", "2d", "1/3", "2/3", 0.8203], ["O", "6g", 0.0664, 0.2206, 0.76], ["O", "6g", 0.1334, 0.674, 0.2875]], "relaxed_in": "r²SCAN", "starting_structure": "a guess, made by putting other elements into a known structure and scaling its cell"}, "ground_state": {"method": "r²SCAN", "program": "dft", "energy_above_hull_meV_per_atom": 54, "band_gap_eV": 3.68, "magnetic_order": "none"}, "notes_on_the_results": {"notes": ["Spin–orbit coupling doesn't change the gap in r²SCAN on this structure, and so is taken not to change HSE06's."], "on_the_method": {"known_error": "In our tests on 35 oxides of early transition metals to which it gave over 4 eV, HSE06's gap was always wider than the measured one, mostly an edge of absorption, by 1.0 eV on average."}}, "run_times": {"this_property": ["HSE06 single point with band energies (23 atoms, 36 k-points, bands at 2 k-points): 62 s on 16 vCPUs (AMD EPYC).", "r²SCAN+SOC single point with band energies (23 atoms, 36 k-points, with a search for the band edges over many further k-points): 50 s on 16 vCPUs (AMD EPYC).", "Together these used 30 vCPU-minutes.", "Of these, the runs added for a study of the band edges with spin–orbit coupling (methods run: r²SCAN+SOC) used 13 vCPU-minutes.", "A calculation may also rest on runs that weren't added for it."]}}